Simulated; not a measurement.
{"material": "Fd-3m Ge(110) on P-4m2 AlGaAs₂(100) [zincblende (110)]", "family": "junctions of semiconductors and insulators", "design": {"substrate": "AlGaAs2", "film": "Ge", "fit": 1}, "method": "One abrupt interface between two stoichiometric slabs in vacuum, at 0 K, with the film strained to the substrate. Indices are on the axes of each space group's standard setting. Each crystal was relaxed beforehand in r²SCAN+rVV10 in VASP. The learned potential PET-MAD ranked its faces and endings, and with D3 chose the arrangement, and but for magnetic metals and some other magnets set the film's thinning and inner displacements and each slab's far face, which DFT holds as they are. r²SCAN+rVV10 in our DFT code (PAW, 480 eV, dipole correction) relaxed up to 6 Å on each side of the interface, and the same atoms of each slab alone, for up to three pairs of endings. The values are those of the pair with the highest work of separation less the cost of its two cuts, which is the potential's less what the bare slabs gain in DFT. Band edges are those of the unstrained bulk crystals in HSE06, plus any spin–orbit shift from r²SCAN in VASP, lined up by the atoms' potentials in each slab's middle, and followed to the interface along any field there.", "check_against_measurements": {"summary": "The valence offsets were compared with published measurements on 103 pairs, whatever face was measured, and the conduction offsets on 40, many of them derived from measured gaps. They were 0.91 and 0.93 eV off (root mean square). Half of the valence offsets were within 0.38 eV, but 19 missed by over 1 eV, and the worst by 3.9 eV. Sorted afterwards, those with a face that is said to be made neutral by a partly filled plane, or with a warning of a field, did no better than predicting no change, and those with a gap of over 6 eV were about 1.2 eV off. The work and the dipole are unchecked. About a fifth of the library was added after this comparison: most of its magnets, ordered alloys and semimetals, every crystal of over 24 atoms, and those with Pr, Nd or a noble gas.", "properties": {"valence offset": {"bar": "missed, with a mean error in a change of 0.92 eV, against a bar of 0.35 and 1.76 for predicting no change", "least_change_taken_as_resolved": "0.95 eV"}, "conduction offset": {"bar": "missed, with a mean error in a change of 0.70 eV, against a bar of 0.35 and 1.42 for predicting no change", "least_change_taken_as_resolved": "0.95 eV"}}}, "known_limit": "Our DFT code often warns that a k-mesh, which is shifted off Γ, lacks the crystal's symmetry. For 107 bulk crystals with that warning, the HSE06 gaps were within 0.1 eV of VASP's. Its effect on the slabs is untested.", "warnings": ["Under this face, AlGaAs₂'s ordered cell has planes with unlike shares of Ga and Al, where a random alloy's are alike. So its bare levels and the values belong to this ordering and ending, and needn't be the alloy's.", "AlGaAs₂ is a small ordered cell, which stands for a crystal whose mixed atoms are usually disordered. Its gap and band edges may differ from a random one's by a few tenths of an eV.", "Nothing tests how far the two crystals would react in time, or whether this interface could be grown. Other faces, endings or oxygen contents can give very different values."], "substrate": {"formula": "AlGaAs2", "space_group": "P-4m2", "lattice_lengths_A": [3.996, 3.996, 5.672], "face": "(100)", "cells_in_the_ending": 1, "outer_planes_before_relaxing": "AlAs, GaAs at 2.0 Å", "on_the_relaxed_bare_face": "each element's outermost atom lies at a depth of 0.0 Å for As, 0.7 Å for Al and 2.2 Å for Ga", "hse06_gap_eV": 1.75, "r2scan_rvv10_gap_without_spin_orbit_coupling_eV": 1.46, "spin_orbit_coupling_included": true, "bare_ionisation_energy_eV": 5.42, "bare_electron_affinity_eV": 3.67}, "film": {"formula": "Ge", "space_group": "Fd-3m", "lattice_lengths_A": [5.658, 5.658, 5.658], "face": "(110)", "cells_in_the_ending": 1, "outer_planes_before_relaxing": "Ge₂, Ge₂ at 2.0 Å", "note": "The lattice lengths are the unstrained crystal's, and the bare levels the strained film's.", "hse06_gap_eV": 0.67, "r2scan_rvv10_gap_without_spin_orbit_coupling_eV": 0.44, "spin_orbit_coupling_included": true, "bare_ionisation_energy_eV": 4.73, "bare_electron_affinity_eV": 4.06}, "fit": "1 cell of Ge(110) on 1 of AlGaAs₂(100), with [1-10] along [010], in 22.7 Å² and 48 atoms; the film is strained by +0.2% and −0.1% in the plane and +0.1% along its normal", "values": {"valence_offset_eV": 0.97, "conduction_offset_eV": -0.11, "work_of_separation_J_per_m2": 2.14, "shortest_distance_across_A": 2.47, "interface_dipole_eV": 0.28, "alignment": "between types I and II, as the two conduction edges are nearly level"}, "standard_errors": {}, "definitions": {"valence_offset_eV": "The film's valence edge less the substrate's.", "conduction_offset_eV": "The film's conduction edge less the substrate's.", "work_of_separation_J_per_m2": "The energy to part the interface into two relaxed slabs, with the film still strained.", "shortest_distance_across_A": "The shortest distance between an atom of the substrate and one of the film.", "interface_dipole_eV": "How far joining raises the film's levels against the substrate's, from where a common vacuum level puts them."}, "search": ["the learned potential PET-MAD, with D3's dispersion, relaxed 32 placings of 2 pairs of endings, and has a work of separation of 2.17 J/m² for this one", "AlGaAs₂ ends, before relaxing and in one cell of its face, in AlAs, GaAs at 2.0 Å", "Ge ends, before relaxing and in one cell of its face, in Ge₂, Ge₂ at 2.0 Å", "AlGaAs₂'s indices are on its ordered cell's axes, and its (100) is the (110) face of its parent zincblende", "the far face of Ge, away from the interface, is capped with hydrogen, which the count of atoms includes"], "other_endings": ["in the same DFT with AlGaAs₂ ending in GaAs, AlAs at 2.0 Å, which ranks 0.07 J/m² behind: valence offset +0.88 eV, conduction offset −0.20 eV, dipole +0.09 eV and work of separation 2.07 J/m², with a bare ionisation energy of 5.52 eV for AlGaAs₂ and Ge–Ga nearest across (its joined cell's furthest atom, of Ge, moved 0.07 Å)"], "bonding": "shortest distance across 2.47 Å (Ge–Al, the film's atom first); contacts within 1.17 times their covalent radii and 0.7 Å of both atoms' shortest: Ge–Al 4.4 per nm² at 2.47 Å, Ge–As 4.4 per nm² at 2.47 Å", "structure": {"cell_A": [[3.996, 0.0, 0.0], [0.0, 5.672, 0.0], [0.0, 0.0, 60.48]], "symbols": "Ga As Al As Ga As Al As Ga As Al As Ga As Al As Ga As Al As Ga As Al As Ge Ge Ge Ge Ge Ge Ge Ge Ge Ge Ge Ge Ge Ge Ge Ge Ge Ge Ge Ge Ge Ge H H", "substrate_atoms": 24, "positions_from_the_learned_potential_A": [[3.99, 5.25, 8.21], [1.99, 4.08, 7.52], [2.0, 2.85, 9.65], [3.99, 1.43, 9.77], [0.0, 5.65, 11.77], [2.0, 4.22, 11.72], [2.0, 2.84, 13.74], [0.0, 1.42, 13.74], [0.0, 0.0, 15.74], [2.0, 4.25, 15.74], [2.0, 2.84, 17.74], [0.0, 1.42, 17.74], [0.0, 0.0, 19.74], [2.0, 4.25, 19.74], [2.0, 2.84, 21.74], [0.0, 1.42, 21.74], [0.0, 0.0, 23.73], [2.0, 4.25, 23.73], [2.0, 2.83, 25.72], [3.99, 1.43, 25.74], [0.0, 5.66, 27.72], [2.0, 4.24, 27.72], [2.0, 2.87, 29.73], [0.0, 1.45, 29.72], [2.01, 4.46, 51.71], [0.01, 0.17, 51.71], [0.01, 1.6, 49.74], [2.01, 3.02, 49.74], [2.0, 4.44, 47.74], [0.01, 0.19, 47.74], [0.0, 1.6, 45.74], [2.0, 3.02, 45.74], [2.0, 4.44, 43.74], [0.0, 0.19, 43.74], [0.0, 1.6, 41.74], [2.0, 3.02, 41.74], [2.0, 4.44, 39.74], [0.0, 0.19, 39.74], [0.0, 1.6, 37.74], [2.0, 3.02, 37.74], [2.0, 4.44, 35.74], [0.01, 0.19, 35.73], [0.0, 1.61, 33.73], [2.0, 3.04, 33.73], [2.0, 4.37, 31.69], [0.0, 0.11, 31.78], [2.01, 3.56, 52.96], [0.01, 1.07, 52.96]], "relaxed_positions_A": [[3.99, 5.25, 8.21], [1.99, 4.08, 7.52], [2.0, 2.85, 9.65], [3.99, 1.43, 9.77], [0.0, 5.65, 11.77], [2.0, 4.22, 11.72], [2.0, 2.84, 13.74], [0.0, 1.42, 13.74], [0.0, 0.0, 15.74], [2.0, 4.25, 15.74], [2.0, 2.84, 17.74], [0.0, 1.42, 17.74], [0.0, 0.0, 19.74], [2.0, 4.25, 19.74], [2.0, 2.84, 21.74], [0.0, 1.42, 21.74], [0.0, 0.0, 23.73], [2.0, 4.25, 23.73], [2.0, 2.83, 25.73], [4.0, 1.42, 25.74], [0.0, 5.67, 27.74], [2.0, 4.25, 27.72], [2.0, 2.88, 29.75], [0.0, 1.45, 29.72], [2.0, 4.46, 51.72], [0.01, 0.16, 51.72], [0.01, 1.6, 49.75], [2.0, 3.02, 49.75], [2.0, 4.43, 47.75], [0.01, 0.18, 47.75], [0.0, 1.6, 45.75], [2.0, 3.02, 45.75], [2.0, 4.44, 43.75], [0.0, 0.18, 43.75], [0.0, 1.6, 41.75], [2.0, 3.02, 41.75], [2.0, 4.44, 39.74], [0.0, 0.18, 39.74], [0.0, 1.6, 37.74], [2.0, 3.02, 37.74], [2.0, 4.43, 35.75], [0.0, 0.18, 35.74], [0.0, 1.61, 33.74], [2.0, 3.03, 33.75], [2.0, 4.37, 31.71], [0.0, 0.11, 31.79], [2.01, 3.55, 52.96], [0.01, 1.07, 52.97]], "largest_force_eV_per_A": 0.02}, "run_times": ["structure search with the learned potential PET-MAD and D3 (48 atoms): 129 s on 16 vCPUs (AMD EPYC).", "r²SCAN+rVV10 potentials and edges of a bulk crystal in our DFT code, 2 runs (2 to 4 atoms): 3 to 7 s each on 16 vCPUs (AMD EPYC, Intel Xeon).", "HSE06 band edges of a bulk crystal in our DFT code, 2 runs (2 to 4 atoms): 4 to 9 s each on 16 vCPUs (AMD EPYC).", "r²SCAN+rVV10 relaxation of a slab in our DFT code, 5 runs (24 to 48 atoms): 29 to 113 s each on 16 vCPUs (AMD EPYC, Intel Xeon).", "r²SCAN+rVV10 single point of a slab in our DFT code, 5 runs (24 to 48 atoms): 15 to 41 s each on 16 vCPUs (AMD EPYC, Intel Xeon)."]}